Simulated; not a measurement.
{"formula": "RaMnH9", "space_group": "P6_3/mmc", "property": "Bader charges", "method": {"name": "r²SCAN, with Bader's analysis of the density", "program": "our DFT code", "known_error": "In our tests on over 100 crystals, our DFT code's and VASP's mean charges of an element differed by 0.01 e in the median, and by about 0.3 e at most, in perchlorates, where our DFT code's match a calculation with all the electrons."}, "notes": ["A Bader charge is not an oxidation state: in a salt it's usually smaller, and in an alloy it also counts how the atoms share the space.", "Our own script averages the atoms' charges, and gives any maximum of the density on a bond between two like atoms of a non-metal or metalloid to those atoms.", "The values leave out spin–orbit coupling.", "The remaining notes are on the crystal's structure and ground state.", "Nearly all the compounds of Ra from which the hull is built are copies of like elements' compounds, so a missing competing phase is likelier than usual.", "The gap in r²SCAN is typically 20 to 30% too narrow, by our tests."], "values": {"mean_charges_e": {"Ra": 1.61, "Mn": 0.78, "H": -0.27}, "mean_basin_volumes_Å3": {"Ra": 29.9, "Mn": 8.7, "H": 7.9}}, "structure": {"cell": {"a": 5.143, "c": 9.605}, "sites": [["Ra", "2a", 0, 0, 0], ["Mn", "2c", "1/3", "2/3", 0.25], ["H", "6h", 0.1644, 0.3288, 0.25], ["H", "12k", 0.4585, 0.917, 0.1394]], "relaxed_in": "r²SCAN", "starting_structure": "a guess, made by putting other elements into another crystal's structure, with its cell estimated from like compounds, by learned potentials and a fit to DFT's volumes"}, "ground_state": {"method": "r²SCAN", "program": "our DFT code", "energy_above_hull_meV_per_atom": 0, "magnetic_order": "none"}, "run_times": {"this_property": ["Our DFT code, r²SCAN single point with Bader charges (22 atoms, 196 k-points): 42 s on 4 vCPUs (Intel Xeon)."]}}